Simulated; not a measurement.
{"reaction": "BBr3 + Si2H6 → BHBr2 + SiH3SiH2Br", "what": "Exchange of ligands in the gas: Br on B changes places with H on the Si of Si2H6.", "about": "One reaction of two uncharged molecules in the gas. The first is a precursor for atomic layer or chemical vapour deposition, a fragment of one or the product of its earlier exchanges, and the other a co-reactant, etchant, by-product or radical that it may meet. Such reactions run where doses overlap, and are only analogues of those on a surface. The reaction was listed by rule, so the same pair may react faster in another way, and its molecules may never have been made. Each is taken as a monomer, though some, such as BH3 and many of Al's, dimerise. Formulas show which atoms are joined, and no multiple bonds.", "method": {"program": "PySCF 2.15.1, in Gaussian basis sets with density fitting. Elements beyond Kr have scalar-relativistic core potentials, and lighter ones no relativity.", "search": "The learned potential OrbMol-v2 searched each molecule's shapes, conformers and spins. It sought the path from random guesses with the bonds half made, and by drawing the free molecules together, and followed each saddle down on both sides. Isomers of one complex are taken to interconvert freely.", "structures": "The lowest few forms of each molecule and the lowest path's saddles were relaxed in ωB97X-D3(BJ), in def2-TZVP with def2-SVP on C and H. So were that path's intermediates, and the reactants' complex and the deepest one where the potential binds them by over 34 kJ/mol, in one whole spin. That functional also gave the harmonic vibrations (by finite differences), the dipoles, the Mayer bond orders and the Hirshfeld charges, whose free atoms are spherical, spin-restricted Hartree–Fock ones.", "energies": "Single points on those structures in def2-TZVPD, with no counterpoise correction. ωB97M-V is the main method, and each molecule has the spin that is lowest in it. Open shells are unrestricted, and so is a singlet saddle, pair's complex or molecule with a partly filled d shell, where ωB97X-D3(BJ) finds that lower. Those states were tested for stability only in that functional, from which the others start. The d⁰ molecules of Cr, Ru and Os were tested too, unless a doubt says otherwise, but are taken as open shells only where all four functionals prefer that by 8 kJ/mol or more, since exact exchange favours it. Other singlet molecules are restricted and untested. r²SCAN has no exact exchange, and usually puts barriers too low. Spin–orbit coupling is left out, but for the levels of free O, OH and halogen atoms, which are from separate first-order PBE0 runs in our DFT code.", "CCSD(T)": "On restricted Hartree–Fock orbitals with a frozen core, in def2-TZVPP, plus MP2's change on going to def2-QZVPP. It isn't extrapolated to a complete basis. Transition metals' outer s and p shells, and the d shells of Ga to Br and In to I, are correlated in these valence bases with no counterpoise correction, which overbinds their saddles and complexes (by up to 26 kJ/mol, or 39%, in a few tests in MP2).", "thermal_terms": "Ideal gases at 1 bar, of rigid rotors with unscaled harmonic vibrations, each in one conformer. The entropy of modes under about 100 cm⁻¹ is damped by Grimme's formula. All the methods share these terms.", "rates": "Transition-state theory from the free reactants over each saddle, with Eckart's tunnelling. That is in series with their meeting, as hard spheres 5 Å across, and with the products' parting, by detailed balance with such a meeting (or for a single product, with its falling apart at kT/h). They're forward rates, in the limit of high pressure, with any complex in a steady state. An error of 10 kJ/mol changes one eightfold at 300 °C. The shared entropies' error can be tenfold too, and isn't in the spread."}, "known_errors": ["Against measurements on small molecules, ωB97M-V missed three of our five marks. Its reaction enthalpies are off by 7 kJ/mol on average (8%) in 27 cases with no transition metal, which passed, and by 20 (24%) in 14 with one, which missed. Its 16 rates of abstraction are off threefold on average, which passed. Its 12 other rates are off twentyfold, and their changes between like cases by 106%, which missed. The worst are its only two of transition metals: Ti(NMe2)4 with NH3 is ten million times too slow, for no known reason, and Fe(CO)4 with H2, which changes spin, 20,000 times too fast. Its 20 activation energies are off by 7 kJ/mol (42%), which missed. In that order CCSD(T), which lacks that Ti case, is off by 6%, 16%, elevenfold, eightfold and 21%. Four more cases have no calculated rate. Nearly all the rates are of silanes and germanes, and none is of Mo, W, Ru, Rh or Ir, nor of an exchange between centres, a silylation, an addition to an oxo or a transfer of O.", "In 47 random cases with a rate, most of them small, a separate search from other random starts gave one over ten times higher in 1 (2%), by 300,000 times, and over ten times lower in 2.", "DFT refines only the potential's lowest saddle for a stage, unless that fails. "], "molecules": {"BBr3": {"spin": "singlet", "reacting_bonds": ["B–Br 1.89 Å, order 1.38"], "charges_e": ["B +0.09"], "dipole_D": 0.0, "symmetry_number": 6}, "Si2H6": {"spin": "singlet", "reacting_bonds": ["Si–H 1.49 Å, order 0.95"], "charges_e": ["Si +0.20"], "dipole_D": 0.0, "symmetry_number": 6}, "BHBr2": {"spin": "singlet", "reacting_bonds": ["B–H 1.19 Å, order 0.99"], "charges_e": ["B +0.12"], "dipole_D": 0.44, "symmetry_number": 2}, "SiH3SiH2Br": {"spin": "singlet", "reacting_bonds": ["Si–Br 2.23 Å, order 1.11"], "charges_e": ["Si +0.22"], "dipole_D": 1.51, "symmetry_number": 1}}, "reaction_enthalpy_at_298_K_kJ_mol": {"ωB97M-V": -23.3, "PW6B95-D3(BJ)": -22.7, "PBE0-D3(BJ)": -21.2, "r²SCAN-D4": -19.4, "CCSD(T)": -21.2, "range": "3.9 kJ/mol, 18% of their mean size", "signs": "agree"}, "of_which_zero_point_kJ_mol": 4.9, "reaction_entropy_at_298_K_J_mol_K": 25.1, "ωB97M-V_reaction_free_energy_at_1_bar_kJ_mol": {"100 °C": -32.5, "200 °C": -34.7, "300 °C": -36.8, "400 °C": -38.9}, "paths": [{"whole_spin": "singlet", "tries": 192, "path": "The lowest found. A lower one may exist.", "stages": [{"saddle_between": "the reactants' complex and the products' complex, by descents in DFT", "imaginary_mode_cm-1": "187i", "enthalpy_over_the_free_reactants_at_298_K_kJ_mol": {"ωB97M-V": 74.0, "PW6B95-D3(BJ)": 66.5, "PBE0-D3(BJ)": 62.7, "r²SCAN-D4": 75.7, "CCSD(T)": 82.1, "range": "19.4 kJ/mol, 27% of their mean size", "signs": "agree"}, "of_which_zero_point_kJ_mol": 9.1, "entropy_at_298_K_J_mol_K": -158.1, "parting": ["B–Br 2.10 Å, order 0.84", "Si–H 1.91 Å, order 0.28"], "forming": ["B–H 1.23 Å, order 0.68", "Si–Br 2.54 Å, order 0.56"], "other_bonds_between_the_two": ["B–Si 2.53 Å, order 0.17"], "charge_on_the_first_reactants_atoms_e": -0.14, "structure_Å": "Br 0.00 0.00 0.00; B 1.76 -0.22 0.79; Br 2.56 -2.11 0.35; Br 3.12 1.14 0.37; Si 5.42 -1.79 2.15; H 5.90 -0.99 1.00; H 5.43 -3.24 1.83; H 6.27 -1.52 3.35; Si 3.22 -1.17 2.62; H 2.41 -2.16 3.36; H 1.63 -0.31 2.02; H 3.21 0.13 3.34"}]}], "rates": {"°C": [100, 200, 300, 400], "log10_rate_constant_cm3_per_molecule_and_s": {"ωB97M-V": [-25.1, -22.8, -21.3, -20.2], "PW6B95-D3(BJ)": [-24.1, -22.0, -20.6, -19.6], "PBE0-D3(BJ)": [-23.5, -21.6, -20.3, -19.4], "r²SCAN-D4": [-25.4, -23.0, -21.5, -20.4], "CCSD(T)": [-26.2, -23.7, -22.1, -20.9], "range": [2.7, 2.1, 1.8, 1.5]}, "ωB97M-V_log10_chance_per_collision": [-15.6, -13.4, -11.9, -10.9], "ωB97M-V_limited_at_300_°C_by": "a saddle", "ωB97M-V_tunnelling_factor_at_the_highest_saddle": [1.0, 1.0, 1.0, 1.0]}, "run_times": ["search over shapes, conformers and spins, with the learned potential OrbMol-v2, 4 runs (4 to 8 atoms): 13 to 18 s each on 4 vCPUs (AMD EPYC, Intel Xeon).", "ωB97X-D3(BJ) relaxations and vibrations, and single points in four functionals, in PySCF (4 atoms): 130 s on 8 vCPUs (AMD EPYC).", "ωB97X-D3(BJ) relaxations and vibrations, and single points in four functionals, in PySCF, 3 runs (4 to 8 atoms): 60 to 182 s each on 4 vCPUs (AMD EPYC).", "search for a reaction's path, with the learned potential OrbMol-v2, 2 runs (12 atoms): 142 to 457 s each on 16 vCPUs (AMD EPYC, Intel Xeon).", "ωB97X-D3(BJ) saddle search and vibrations, and single points in four functionals, in PySCF (12 atoms): 2,216 s on 8 vCPUs (Intel Xeon).", "CCSD(T) in a triple-zeta basis, and MP2 in that and a quadruple-zeta one, in PySCF (12 atoms): 1,064 s on 32 vCPUs (AMD EPYC).", "CCSD(T) in a triple-zeta basis, and MP2 in that and a quadruple-zeta one, in PySCF, 3 runs (4 to 8 atoms): 49 to 186 s each on 8 vCPUs (AMD EPYC, Intel Xeon).", "CCSD(T) in a triple-zeta basis, and MP2 in that and a quadruple-zeta one, in PySCF (8 atoms): 59 s on 4 vCPUs (AMD EPYC)."]}